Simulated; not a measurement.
{"formula": "FrCuS3", "space_group": "C2/c", "property": "relaxed structure and formation energy", "method": {"name": "r²SCAN+rVV10", "program": "dft", "known_error": "On compounds with a large volume per atom in our tests, it missed measured formation enthalpies by 0.06 eV per atom and volumes by 1.7% on average."}, "notes": ["The values with spin–orbit coupling rest on a further run, with no atom moved. All the others leave it out.", "The hull is built from a list of measured and predicted phases of these elements, in the same method. Most of those were relaxed by a learned potential and then loosely by DFT, which in a few left the potential's cell as it was.", "A label such as S1 counts that element's sites, in the structure's order.", "The formation energy is relative to bcc Fr (a calculated form, as the solid has never been made), fcc Cu and orthorhombic S₈.", "Our list of phases has no other structure of this formula, so none was compared.", "Nearly all the compounds of Fr from which the hull is built are copies of like elements' compounds, so a missing competing phase is likelier than usual.", "Francium has no stable isotope, so this crystal is radioactive.", "r²SCAN+rVV10 puts Cu's and Ag's filled d levels too high, so such a compound's gap is typically 0.6 to 1.1 eV too narrow, and can close."], "structure": {"cell": {"a": 6.073, "b": 13.514, "c": 6.64, "beta": 112.67}, "sites": [["Fr", "4e", 0, 0.0935, 0.25], ["Cu", "4e", 0, 0.7544, 0.25], ["S", "4e", 0, 0.4223, 0.25], ["S", "8f", 0.1526, 0.3378, 0.0721]], "relaxed_in": "r²SCAN+rVV10", "before_relaxation": {"source": "a guess, made by putting other elements into another crystal's structure, with its cell estimated from like compounds, by learned potentials and a fit to DFT's volumes", "space_group": "C2/c", "cell": {"a": 5.956, "b": 13.464, "c": 7.155, "beta": 114.28}, "sites": [["Fr", "4e", 0, 0.0885, 0.25], ["Cu", "4e", 0, 0.7734, 0.25], ["S", "4e", 0, 0.4203, 0.25], ["S", "8f", 0.1246, 0.3327, 0.0626]]}}, "values": {"formation_energy_eV_per_atom": -0.581, "energy_above_hull_meV_per_atom": 43, "band_gap_eV": 1.14, "gap_is_direct": false, "least_direct_gap_eV": 1.32, "density_g_per_cm3": 5.06, "volume_Å3_per_atom": 25.14, "magnetic_order": "none", "formation_energy_with_spin_orbit_eV_per_atom": -0.582, "band_gap_with_spin_orbit_eV": 1.14, "least_direct_gap_with_spin_orbit_eV": 1.32, "dimensions_of_bonding": 3, "is_polar": false, "nearest_neighbours_Å": {"S–S": 2.1, "Cu–S": 2.28, "Fr–S": 3.54}, "neighbours": {"Fr": "12 S at 3.54 to 3.98 Å and 4 Cu (2 at 3.74 and 2 at 3.90 Å) [2 more S at 4.27 Å]", "Cu": "4 S (2 at 2.28 and 2 at 2.34 Å) [CuS₄, with angles of 80, 116, 121 and 134°]", "S1": "2 S at 2.10 Å (114° apart) and 4 Fr (2 at 3.54 and 2 at 3.82 Å)", "S2": "1 S at 2.10 Å, 2 Cu at 2.28 and 2.34 Å and 4 Fr at 3.66 to 3.98 Å"}, "shortest_distances_of_other_pairs_Å": {"Cu–Cu": 3.53}, "lowest_mixture_of_other_formulas": [{"formula": "FrS3", "space_group": "P-1", "share_of_atoms": 0.533, "formation_energy_eV_per_atom": -0.653, "structure_is_by_analogy": true}, {"formula": "FrCu3S3", "space_group": "Pm-3n", "share_of_atoms": 0.467, "formation_energy_eV_per_atom": -0.59, "structure_is_by_analogy": true}], "energy_above_that_mixture_meV_per_atom": 43}, "notes_on_the_results": {"notes": ["DFT reaches this structure both by itself and after a learned potential has taken the relaxation's first steps. No distortion of lower symmetry was looked for, except any that an order of spins or orbitals brings, so the crystal may be unstable against one.", "Through its 4 S, Cu shares edges with 2 Cu. That count leaves out Fr.", "No moments survive from a start with parallel spins.", "The band gap is indirect, from a point near k = (0.19, 0, 0.13) to the zone-boundary point k = (0.5, 0.5, 0). The least direct gap lies at a point near k = (0.31, 0.45, 0.03). Here k is in the reciprocal axes of the conventional cell."]}, "run_times": {"relaxation_and_ground_state": ["The learned potential PET-MAD, first guess at the structure, which DFT may not use (10 atoms): 11 s on 4 vCPUs (Intel Xeon).", "r²SCAN+rVV10 single point, 3 runs (10 atoms): from 38 s (36 k-points) to 1.9 min (40 k-points, spin-polarised) on 4 vCPUs (Intel Xeon), summing to 3.8 min.", "r²SCAN+rVV10 single point (10 atoms, 192 k-points): 20 s on 16 vCPUs (Intel Xeon).", "r²SCAN+rVV10 relaxation, 3 runs (10 atoms): from 15 s (36 k-points, 2 steps) to 90 s (40 k-points, 10 steps) on 16 vCPUs (Intel Xeon), summing to 2.8 min.", "r²SCAN+rVV10 single point with band energies, 2 runs (10 atoms, 40 k-points): 24 s (bands at 98 k-points) and 27 s (bands at 67 k-points) on 16 vCPUs (Intel Xeon).", "r²SCAN+rVV10 single point with band energies (10 atoms, 40 k-points, bands at 30 k-points): 51 s on 4 vCPUs (Intel Xeon).", "r²SCAN+rVV10+SOC single point with band energies (10 atoms, 36 k-points, bands at 13 k-points): 44 s on 16 vCPUs (Intel Xeon).", "Together these used 95 vCPU-minutes."]}}